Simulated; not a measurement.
{"formula": "NaAc(CO3)2", "space_group": "Pmc2_1", "property": "orbital make-up of the electronic states", "method": {"name": "r²SCAN, with Löwdin's projections of the states", "program": "our DFT code", "known_error": "In our tests on 61 crystals, our DFT code and VASP agreed within 0.05 eV on a centre and 1 point on a share nine times in ten, but another choice of orbitals often changes a share by 10 to 60% of itself, and typically moves a centre by 0.1 eV, or by 0.3 for an early metal's d and 0.7 for a metal's p."}, "notes": ["Our DFT code projects the states on free atoms' orbitals, made orthogonal by Löwdin's method, and our own script averages over energy, so counts and shares are approximate.", "A shell's centre is the mean energy of the middle 80% of its filled states, over all its element's atoms, and its marks are the means around their 10% and 90% points. Its count includes its share of the bonds, so a formally empty shell has one too.", "What a shell has below the lowest energy that is counted, as in the 2s bands of N, O and F, is left out, so its count can be short.", "Energies are from the valence-band top, and states are counted down to −12 eV. A shell may have gaps between its marks, so its centre is a mean and needn't be a level. Weight in a distant band can pull a mark far out, and the centre too.", "The shares of the highest filled and the lowest empty state are means over any states that are degenerate with them. Those within 0.3 eV can differ, since a flatter band nearby can outweigh that state.", "The rest of the states lies in shells that aren't named, such as most elements' outer s, or in no orbital, as between the atoms. At the lowest empty state it is so large that the named shells are a poor description. Most metals' empty p shells aren't projected on, so their neighbours' counts and shares take in part of that weight.", "The d shell of Ac is wide enough to take in part of the neighbours' states, so its weight in the filled states can be too high.", "The f shell of Ac is empty in the free atom, so its count is mixed in from other states, and its weight in the filled states depends much on the projection.", "r²SCAN puts the empty f levels of Ac too low, so their share of the lowest empty states can be too high.", "The values leave out spin–orbit coupling.", "The remaining notes are on the crystal's structure and ground state.", "The gap in r²SCAN is typically 20 to 30% too narrow, by our tests."], "structure": {"cell": {"a": 5.26, "b": 6.571, "c": 7.381}, "sites": [["Na", "2a", 0, 0.0255, 0], ["Ac", "2b", 0.5, 0.3647, 0.2998], ["C", "2a", 0, 0.4662, 0.972], ["C", "2b", 0.5, 0.0891, 0.7174], ["O", "2a", 0, 0.3591, 0.3932], ["O", "2b", 0.5, 0.2667, 0.6422], ["O", "4c", 0.213, 0.3783, 0.0069], ["O", "4c", 0.2901, 0.0027, 0.2527]], "relaxed_in": "r²SCAN", "starting_structure": "a guess, made by putting other elements into another crystal's structure, and relaxing or resizing it with learned potentials"}, "values": {"filled_shells": {"Ac 6d": {"electrons_per_atom": 1.0, "centre_eV": -3.84, "lower_mark_eV": -7.3, "upper_mark_eV": -1.1}, "Ac 5f": {"electrons_per_atom": 0.4, "centre_eV": -3.26, "lower_mark_eV": -6.9, "upper_mark_eV": -0.6}, "C 2p": {"electrons_per_atom": 1.4, "centre_eV": -5.86, "lower_mark_eV": -6.4, "upper_mark_eV": -5.4}, "O 2p": {"electrons_per_atom": 4.7, "centre_eV": -3.01, "lower_mark_eV": -6.8, "upper_mark_eV": -0.7}}, "shares_within_0.3_eV_of_the_valence_band_top_percent": {"O 2p": 95, "Ac 6d": 2, "Ac 5f": 2, "the rest": 1}, "shares_within_0.3_eV_of_the_conduction_band_bottom_percent": {"C 2p": 30, "O 2p": 16, "Ac 6d": 12, "Ac 5f": 6, "the rest": 35}, "shares_of_the_highest_filled_state_percent": {"O 2p": 97, "Ac 5f": 1, "Ac 6d": 1, "the rest": 1}, "shares_of_the_lowest_empty_state_percent": {"C 2p": 9, "Ac 6d": 8, "Ac 5f": 7, "O 2p": 5, "the rest": 71}}, "ground_state": {"method": "r²SCAN", "program": "our DFT code", "energy_above_hull_meV_per_atom": 0, "magnetic_order": "none"}, "run_times": {"this_property": ["Our DFT code, r²SCAN single point with density of states (20 atoms, 80 k-points, 792-point k-mesh for the density of states): 77 s on 16 vCPUs (Intel Xeon)."]}}